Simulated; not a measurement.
{"subject": "Diffusion of the Mo interstitial along the (114)[1-10] symmetric tilt boundary of MoSi2 (C11b)", "series": ["Interstitials diffusing along the (114)[1-10] symmetric tilt boundary of MoSi2 (C11b), in which the moving element changes", "Diffusion of the Mo interstitial along grain boundaries of MoSi2 (C11b), in which the boundary changes"], "method": "Plane-wave PAW r²SCAN, at a cutoff of 450 eV, with no spin–orbit coupling, zero-point energy, tunnelling or entropy. The periodic cell has 144 sites and one defect, 9.1 Å from its images. Its size is fixed, as are the atoms at its second boundary, 12.0 Å away. The perfect crystal's cell has 81 sites, and meshes that are about as dense. The perfect crystal's lowest form was also relaxed in r²SCAN in a cell of 432 sites. That changes its lowest energy by -0.38 eV in r²SCAN, -0.35 eV in PBEsol and -0.33 eV in RPBE, and the segregation energies count from there. The perfect crystal's barriers are still the smaller cell's. A learned potential proposed the defect's forms and the hops between them, some of several atoms at once, within about 4.5 Å of the boundary. An optimiser of ours then relaxed on r²SCAN's forces the forms that might be lowest, and the forms and saddles of the lowest routes, aiming at 0.03 eV/Å, on 4 k-points and with a Gaussian smearing of 0.25 eV. Those runs had no spin. For some lesser hop it found only a path that stays under the route's top, and no saddle. Hops in which atoms pass from site to site in a ring round the cell, or that take an antisite about half its width from the rest of the defect, were left out. Each relaxed hop was traced from end to end, in steps that move no atom by more than about 1 Å, so a short one may have no points but its ends and its top. No frequencies were calculated. Each energy is a single point on 29 k-points, with a search for lower electronic states, extrapolated from a smearing of 0.15 eV. There the program solves a few k-points and interpolates to the rest, and the search's trials take a coarser mesh. The other methods are such single points on r²SCAN's deciding structures, on 29 k-points, scaled to their own volume of MoSi2: PBEsol (300 eV, lengths × 0.9978) and RPBE (300 eV, lengths × 1.0101). Lengths, charges and moments are r²SCAN's. A route is a chain of hops that carries the defect on without end, at least partly along the named direction, and its migration barrier is its highest point over that defect's lowest form. Forms with Mo on the other element's site, beside an extra atom of that, were sought too, and a barrier counts from one if it's lowest. Hops to them weren't sought systematically, though any that turned up count, and that atom wasn't followed away. The clean boundary has the crystal's composition, and a strongly bound defect may mean that a real one doesn't. Each migration barrier counts from the lowest state in its own cell, so where the boundary binds the mover it can have a higher one than the crystal and still carry more.", "known_errors": "In random cases without a gap, a second search, twice as hard and on another potential, changed the easiest direction's value by 0.03 eV on average (2% of the mean value), and by over 0.1 eV in 4 of 32, and the other direction's by 0.02 eV on average (1% of the mean value), and by over 0.1 eV in 3 of 32. In tests, mostly of metals' grain boundaries, a new search in a cell of about twice the area changed the easiest direction's value by 0.15 eV on average (8% of the mean value), and by over 0.1 eV in 7 of 12, and the other direction's by 0.13 eV on average (6% of the mean value), and by over 0.1 eV in 3 of 11. One ordered boundary or interface at 0 K isn't a real one, which is more disordered and has many routes. In MoSi2 and WSi2 a defect's energy can converge slowly with the cell's size. So a weak binding's sign may differ at a lower coverage. ", "lab_check": "Too few measurements could be compared to pass or fail our migration barriers in conducting compounds. The mean error of r²SCAN was 1.56 eV for 3 loosely measured activation energies of guests in films of TiN (205% of their size, with all of ours too high). Such measurements disagree widely, and a film may have open gaps between its grains.", "clean_boundary": {"method": "r²SCAN", "crystal": "C11b", "disorientation_deg": 81.73, "energy_J_m2": 1.927, "excess_volume_A": 0.18, "work_of_separation_J_m2": 3.55, "roomiest_hole_radius_A": 2.0, "roomiest_hole_radius_in_the_bulk_A": 1.73, "repeat_in_coincidence_cells": 1, "found_by": "A search of 1,201 trials on interatomic potentials, ranked by the learned PET-MAD, varied the grains' slide, the boundary's number of atoms and its repeat, at the crystal's composition. r²SCAN relaxed the lowest candidates, and this is the lowest of those that ended soundly, or the simplest that ties with it."}, "doubts": ["Some of these results are doubtful; see the notes after them."], "in_the_perfect_crystal": [{"defect": "the Mo interstitial", "searched": {"PET-MAD": {"starts": 139, "forms": 4, "paths": 964}, "r²SCAN": {"forms": 5, "paths": 8, "further_tops_looked_at": 7}}, "forms": [{"form": "A", "atoms_between_sites": ["Mo", "Si"], "Mo_atom_farthest_off_a_site": {"neighbours_A": {"Si": [2.34, 2.35, 2.35, 2.38, 2.76], "Mo": [2.48, 2.48, 2.82]}, "next_atom_beyond_those_A": 3.3, "Voronoi_volume_A3": 13.0, "from_the_nearest_Mo_site_A": 2.22}, "host_atoms_well_off_their_sites": 2, "over_the_lowest_form_eV": {"r²SCAN": 0.0}}, {"form": "B", "antisites": ["Mo on Si"], "atoms_between_sites": ["Si", "Si"], "Mo_atom_farthest_off_a_site": {"neighbours_A": {"Si": [2.49, 2.56, 2.76, 2.76, 2.89, 2.89, 2.98], "Mo": [2.59, 2.6, 2.77, 2.77, 2.97]}, "next_atom_beyond_those_A": 3.25, "Voronoi_volume_A3": 14.7, "from_the_nearest_Mo_site_A": 2.32}, "host_atoms_well_off_their_sites": 2, "over_the_lowest_form_eV": {"r²SCAN": 0.96}}, {"form": "C", "antisites": ["Mo on Si"], "atoms_between_sites": ["Si"], "Mo_atom_farthest_off_a_site": {"neighbours_A": {"Mo": [2.57, 2.75, 2.75, 2.76, 2.76], "Si": [2.57, 2.58, 2.62, 2.63, 2.63, 2.63, 2.7, 3.21, 3.22]}, "next_atom_beyond_those_A": 4.05, "Voronoi_volume_A3": 13.3, "from_the_nearest_Mo_site_A": 2.49, "moment_muB": 0.65}, "host_atoms_well_off_their_sites": 2, "over_the_lowest_form_eV": {"r²SCAN": 0.97}}, {"form": "D", "atoms_between_sites": ["Mo", "Si", "Si"], "Mo_atom_farthest_off_a_site": {"neighbours_A": {"Si": [2.11, 2.11, 2.63, 2.63, 2.63, 2.63], "Mo": [2.49, 2.49]}, "next_atom_beyond_those_A": 3.17, "Voronoi_volume_A3": 12.2, "from_the_nearest_Mo_site_A": 2.26, "Bader_charge_e": -0.87}, "host_atoms_well_off_their_sites": 1, "over_the_lowest_form_eV": {"r²SCAN": 1.38}}], "main_hops": [{"hop": 1, "between_forms": ["A", "A"], "atoms_that_move_A": [["Si", 1.44], ["Si", 1.44], ["Mo", 1.35]], "Si_at_the_top": {"neighbours_A": {"Mo": [2.27, 2.42, 2.42, 2.51], "Si": [2.35, 2.35, 2.54, 2.74]}, "next_atom_beyond_those_A": 3.19, "Voronoi_volume_A3": 12.5, "Bader_charge_e": 0.15}, "top_over_its_two_ends_eV": {"r²SCAN": [0.81, 0.81]}, "top_over_the_lowest_form_eV": {"r²SCAN": 0.81}}, {"hop": 2, "between_forms": ["A", "A"], "atoms_that_move_A": [["Si", 1.93], ["Mo", 1.31]], "Si_at_the_top": {"neighbours_A": {"Mo": [2.12, 2.17], "Si": [2.25]}, "next_atom_beyond_those_A": 2.55, "Voronoi_volume_A3": 11.7, "Bader_charge_e": 0.57}, "top_over_its_two_ends_eV": {"r²SCAN": [1.38, 1.38]}, "top_over_the_lowest_form_eV": {"r²SCAN": 1.38}}], "lowest_route_in_any_direction": {"hops_in_a_repeat": 3, "repeat_A": 3.2, "highest_hop": 2, "migration_barrier_eV": {"r²SCAN": 1.38, "PBEsol": 1.23, "RPBE": 1.26}}}], "at_the_boundary": [{"defect": "the Mo interstitial", "searched": {"PET-MAD": {"starts": 305, "forms": 67, "paths": 1269}, "r²SCAN": {"forms": 38, "paths": 5, "further_tops_looked_at": 36}}, "forms": [{"form": "A", "atoms_between_sites": ["Mo"], "Mo_atom_farthest_off_a_site": {"height_A": 0.4, "neighbours_A": {"Si": [2.23, 2.37, 2.42, 2.47, 2.47, 2.57, 2.64], "Mo": [2.57, 2.79]}, "next_atom_beyond_those_A": 3.05, "Voronoi_volume_A3": 12.5, "from_the_nearest_Mo_site_A": 2.39}, "host_atoms_well_off_their_sites": 1, "over_the_lowest_form_eV": {"r²SCAN": 0.0}}, {"form": "B", "antisites": ["Mo on Si"], "atoms_between_sites": ["Si"], "Mo_atom_farthest_off_a_site": {"height_A": 0.43, "neighbours_A": {"Si": [2.28, 2.45, 2.46, 2.49, 2.51, 2.89], "Mo": [2.68, 2.73, 2.8]}, "next_atom_beyond_those_A": 3.28, "Voronoi_volume_A3": 13.7, "from_the_nearest_Mo_site_A": 2.47}, "host_atoms_well_off_their_sites": 2, "over_the_lowest_form_eV": {"r²SCAN": 0.0}}, {"form": "C", "atoms_between_sites": ["Mo", "Si"], "Mo_atom_farthest_off_a_site": {"height_A": 0.56, "neighbours_A": {"Si": [2.34, 2.39, 2.5, 2.52, 2.56, 2.63, 2.73], "Mo": [2.73, 2.76, 2.8]}, "next_atom_beyond_those_A": 3.1, "Voronoi_volume_A3": 13.5, "from_the_nearest_Mo_site_A": 2.64}, "host_atoms_well_off_their_sites": 2, "over_the_lowest_form_eV": {"r²SCAN": 0.07}}, {"form": "D", "atoms_between_sites": ["Mo", "Si", "Si", "Si", "Si", "Si"], "Mo_atom_farthest_off_a_site": {"height_A": 0.49, "neighbours_A": {"Si": [2.28, 2.45, 2.45, 2.48, 2.51, 2.86], "Mo": [2.7, 2.71, 2.8]}, "next_atom_beyond_those_A": 3.29, "Voronoi_volume_A3": 13.6, "from_the_nearest_Mo_site_A": 2.51}, "host_atoms_well_off_their_sites": 6, "over_the_lowest_form_eV": {"r²SCAN": 0.09}}, {"form": "E", "atoms_between_sites": ["Mo", "Si", "Si", "Si", "Si"], "Mo_atom_farthest_off_a_site": {"height_A": 0.58, "neighbours_A": {"Si": [2.31, 2.42, 2.46, 2.52, 2.56, 2.6], "Mo": [2.67, 2.73, 2.73]}, "next_atom_beyond_those_A": 3.14, "Voronoi_volume_A3": 13.4, "from_the_nearest_Mo_site_A": 2.6}, "host_atoms_well_off_their_sites": 4, "over_the_lowest_form_eV": {"r²SCAN": 0.14}}, {"form": "F", "antisites": ["Mo on Si"], "atoms_between_sites": ["Si", "Si"], "Mo_atom_farthest_off_a_site": {"height_A": 0.4, "neighbours_A": {"Si": [2.27, 2.42, 2.47, 2.47, 2.51, 2.77], "Mo": [2.73, 2.78, 2.86]}, "next_atom_beyond_those_A": 3.04, "Voronoi_volume_A3": 13.7, "from_the_nearest_Mo_site_A": 2.49, "Bader_charge_e": -0.1}, "host_atoms_well_off_their_sites": 3, "over_the_lowest_form_eV": {"r²SCAN": 0.16}}, {"form": "G", "atoms_between_sites": ["Mo", "Si", "Si", "Si"], "Mo_atom_farthest_off_a_site": {"height_A": 0.41, "neighbours_A": {"Si": [2.24, 2.41, 2.44, 2.44, 2.52, 2.7], "Mo": [2.71, 2.74]}, "next_atom_beyond_those_A": 2.93, "Voronoi_volume_A3": 13.3, "from_the_nearest_Mo_site_A": 2.44, "Bader_charge_e": -0.24}, "host_atoms_well_off_their_sites": 4, "over_the_lowest_form_eV": {"r²SCAN": 0.19}}, {"form": "H", "antisites": ["Mo on Si"], "atoms_between_sites": ["Si", "Si", "Si", "Si", "Si", "Si"], "Mo_atom_farthest_off_a_site": {"height_A": 0.52, "neighbours_A": {"Si": [2.23, 2.37, 2.42, 2.46, 2.46, 2.56, 2.65], "Mo": [2.56, 2.84]}, "next_atom_beyond_those_A": 3.03, "Voronoi_volume_A3": 12.4, "from_the_nearest_Mo_site_A": 2.32}, "host_atoms_well_off_their_sites": 7, "over_the_lowest_form_eV": {"r²SCAN": 0.19}}, {"form": "I", "antisites": ["Mo on Si"], "atoms_between_sites": ["Si"], "Mo_atom_farthest_off_a_site": {"height_A": 0.36, "neighbours_A": {"Si": [2.29, 2.45, 2.51, 2.51, 2.54, 2.58], "Mo": [2.64, 2.69, 2.8]}, "next_atom_beyond_those_A": 3.2, "Voronoi_volume_A3": 13.5, "from_the_nearest_Mo_site_A": 2.54}, "host_atoms_well_off_their_sites": 2, "over_the_lowest_form_eV": {"r²SCAN": 0.36}}, {"form": "J", "antisites": ["Mo on Si"], "atoms_between_sites": ["Si"], "Mo_atom_farthest_off_a_site": {"height_A": 0.55, "neighbours_A": {"Si": [2.29, 2.38, 2.4, 2.49, 2.49, 2.56, 2.84], "Mo": [2.62, 2.76, 2.84]}, "next_atom_beyond_those_A": 3.41, "Voronoi_volume_A3": 12.7, "from_the_nearest_Mo_site_A": 2.34}, "host_atoms_well_off_their_sites": 2, "over_the_lowest_form_eV": {"r²SCAN": 0.71}}, {"form": "K", "antisites": ["Mo on Si"], "atoms_between_sites": ["Si", "Si"], "Mo_atom_farthest_off_a_site": {"height_A": 0.49, "neighbours_A": {"Si": [2.37, 2.4, 2.86, 2.87, 2.87], "Mo": [2.55, 2.79, 2.84]}, "next_atom_beyond_those_A": 3.0, "Voronoi_volume_A3": 15.4, "from_the_nearest_Mo_site_A": 2.46, "Bader_charge_e": 0.19}, "host_atoms_well_off_their_sites": 2, "over_the_lowest_form_eV": {"r²SCAN": 0.83}}, {"form": "L", "antisites": ["Mo on Si"], "atoms_between_sites": ["Si", "Si", "Si"], "Mo_atom_farthest_off_a_site": {"height_A": 0.56, "neighbours_A": {"Si": [2.29, 2.39, 2.42, 2.43, 2.43, 2.45, 2.58], "Mo": [2.59, 2.84, 2.96]}, "next_atom_beyond_those_A": 3.37, "Voronoi_volume_A3": 12.1, "from_the_nearest_Mo_site_A": 2.3}, "host_atoms_well_off_their_sites": 4, "over_the_lowest_form_eV": {"r²SCAN": 1.76}}, {"form": "M", "atoms_between_sites": ["Mo", "Mo", "Si"], "Mo_atom_farthest_off_a_site": {"height_A": 0.74, "neighbours_A": {"Si": [2.32, 2.33, 2.45, 2.73], "Mo": [2.42, 2.52]}, "next_atom_beyond_those_A": 2.95, "Voronoi_volume_A3": 13.8, "from_the_nearest_Mo_site_A": 1.75, "Bader_charge_e": 0.06}, "host_atoms_well_off_their_sites": 2, "over_the_lowest_form_eV": {"r²SCAN": 2.0}}], "main_hops": [{"hop": 1, "between_forms": ["J", "L"], "atoms_that_move_A": [["Si", 1.53], ["Si", 0.87]], "Si_at_the_top": {"height_A": 0.33, "neighbours_A": {"Si": [2.14, 2.57, 2.62, 2.68], "Mo": [2.32, 2.47]}, "next_atom_beyond_those_A": 2.96, "Voronoi_volume_A3": 14.4}, "top_over_its_two_ends_eV": {"r²SCAN": [1.02, -0.03]}, "top_over_the_lowest_form_eV": {"r²SCAN": 1.73}}, {"hop": 2, "between_forms": ["A", "J"], "atoms_that_move_A": [["Mo", 1.98], ["Si", 1.55]], "Mo_at_the_top": {"height_A": 0.71, "neighbours_A": {"Si": [2.27, 2.48, 2.55, 2.58, 2.64, 2.69, 2.72], "Mo": [2.4, 2.82]}, "next_atom_beyond_those_A": 2.98, "Voronoi_volume_A3": 13.2}, "top_over_its_two_ends_eV": {"r²SCAN": [1.8, 1.09]}, "top_over_the_lowest_form_eV": {"r²SCAN": 1.8}}, {"hop": 3, "between_forms": ["M", "I"], "atoms_that_move_A": [["Mo", 1.72], ["Si", 1.43], ["Mo", 0.84]], "Mo_at_the_top": {"height_A": 0.61, "neighbours_A": {"Si": [2.28, 2.41, 2.44, 2.61, 2.71], "Mo": [2.42, 2.48]}, "next_atom_beyond_those_A": 3.0, "Voronoi_volume_A3": 13.7, "Bader_charge_e": 0.01}, "top_over_its_two_ends_eV": {"r²SCAN": [0.38, 2.02]}, "top_over_the_lowest_form_eV": {"r²SCAN": 2.38}}, {"hop": 4, "between_forms": ["A", "M"], "atoms_that_move_A": [["Mo", 2.43], ["Mo", 1.74], ["Si", 1.72]], "Mo_at_the_top": {"height_A": 0.65, "neighbours_A": {"Si": [2.29, 2.5, 2.51, 2.6, 2.65, 2.68], "Mo": [2.48, 2.51]}, "next_atom_beyond_those_A": 3.15, "Voronoi_volume_A3": 13.7, "Bader_charge_e": 0.04}, "top_over_its_two_ends_eV": {"r²SCAN": [2.38, 0.39]}, "top_over_the_lowest_form_eV": {"r²SCAN": 2.38}}, {"hop": 5, "between_forms": ["L", "K"], "atoms_that_move_A": [["Mo", 2.26], ["Mo", 2.25], ["Si", 2.09], ["Si", 2.08], ["Si", 1.02]], "Mo_at_the_top": {"height_A": 0.49, "neighbours_A": {"Mo": [2.32], "Si": [2.42, 2.43, 2.49, 2.55, 2.56, 2.61, 2.68, 2.71]}, "next_atom_beyond_those_A": 3.18, "Voronoi_volume_A3": 12.9}, "top_over_its_two_ends_eV": {"r²SCAN": [0.82, 1.75]}, "top_over_the_lowest_form_eV": {"r²SCAN": 2.58}}], "lowest_route_along_[1-10]": {"hops_in_a_repeat": 3, "repeat_A": {"[1-10]": 4.53, "[22-1]": 0.0}, "highest_hop": 4, "migration_barrier_eV": {"r²SCAN": 2.38, "PBEsol": 2.3, "RPBE": 2.23}}, "lowest_route_along_[22-1]": {"hops_in_a_repeat": 5, "repeat_A": {"[1-10]": 2.26, "[22-1]": 5.98}, "highest_hop": 5, "migration_barrier_eV": {"r²SCAN": 2.58, "PBEsol": 2.42, "RPBE": 2.35}}}], "result": {"in the perfect crystal": {"migration_barrier_eV": {"r²SCAN": 1.38, "PBEsol": 1.23, "RPBE": 1.26}}, "along [1-10]": {"migration_barrier_eV": {"r²SCAN": 2.38, "PBEsol": 2.3, "RPBE": 2.23}}, "along [22-1]": {"migration_barrier_eV": {"r²SCAN": 2.58, "PBEsol": 2.42, "RPBE": 2.35}}, "segregation_energy_eV_negative_if_bound": {"r²SCAN": -5.23, "PBEsol": -5.32, "RPBE": -5.01}, "easiest_top_over_the_lowest_state_in_the_perfect_crystal_eV": {"r²SCAN": -2.84, "PBEsol": -3.02, "RPBE": -2.78}, "easiest_direction_less_the_perfect_crystal_eV": {"r²SCAN": 1.0, "PBEsol": 1.07, "RPBE": 0.97}, "agreement": "The methods agree on the sign. In r²SCAN, PBEsol and RPBE the migration barrier is higher along the boundary. They span 0.10 eV, or 9% of the largest.", "with_the_segregation_energy_counted": {"about": "That difference plus the segregation energy is the change in the activation energy of the flux that this defect carries, while it's dilute and in equilibrium with the perfect crystal. A strongly bound one soon fills its sites, and then gains less. Another defect may carry more.", "easiest_direction_less_the_perfect_crystal_eV": {"r²SCAN": -4.23, "PBEsol": -4.25, "RPBE": -4.04}, "agreement": "The methods agree on the sign. In r²SCAN, PBEsol and RPBE that flux has a lower activation energy along the boundary. They span 0.21 eV, or 5% of the largest."}, "log10_rates": {"about": "The common logarithm of (kT/h) exp(−E/kT), per second, with that migration barrier as E. The prefactor is assumed, and entropies and correlation are left out, so it may be off by a few powers of ten. It's for a defect that is already there.", "at_100_C": {"easiest direction": {"r²SCAN": -19.3, "PBEsol": -18.2, "RPBE": -17.2, "spread": 2.1}, "perfect crystal": {"r²SCAN": -5.7, "PBEsol": -3.7, "RPBE": -4.1, "spread": 2.0}}, "at_400_C": {"easiest direction": {"r²SCAN": -4.7, "PBEsol": -4.1, "RPBE": -3.5, "spread": 1.2}, "perfect crystal": {"r²SCAN": 2.8, "PBEsol": 3.9, "RPBE": 3.7, "spread": 1.1}}}}, "structures": {"of": "the Mo interstitial, at the boundary, relaxed in r²SCAN", "cell_A": [[6.792, -5.9819, 0.0], [6.792, 5.9819, 0.0], [0.0, 0.0, 24.0344]], "boundary_at_z_A": 12.02, "symbols": "Si Si Si Si Si Si Si Si Si Si Si Si Si Si Si Si Si Si Mo Mo Mo Mo Mo Mo Si Si Si Si Si Si Si Si Si Si Si Si Si Si Si Si Si Si Si Si Si Si Si Si Si Si Si Si Si Si Si Si Si Si Si Si Si Si Si Si Si Si Si Si Si Si Si Si Si Si Si Si Si Si Si Si Si Si Si Si Si Si Si Si Si Si Si Si Si Si Si Si Si Si Si Si Si Si Mo Mo Mo Mo Mo Mo Mo Mo Mo Mo Mo Mo Mo Mo Mo Mo Mo Mo Mo Mo Mo Mo Mo Mo Mo Mo Mo Mo Mo Mo Mo Mo Mo Mo Mo Mo Mo Mo Mo Mo Mo Mo Mo", "lowest_form_A": [[0.8, 2.63, 0.24], [2.66, 1.52, 0.98], [2.45, 4.25, 1.65], [2.05, 0.12, 22.04], [-0.24, 3.44, 22.35], [2.27, 4.42, 23.31], [5.33, 2.63, 0.24], [7.18, 1.52, 0.98], [6.98, 4.25, 1.65], [6.58, 0.12, 22.04], [4.29, 3.44, 22.35], [6.79, 4.42, 23.31], [9.86, 2.63, 0.24], [11.71, 1.52, 0.98], [11.51, 4.25, 1.65], [11.11, 0.12, 22.04], [8.82, 3.44, 22.35], [11.32, 4.42, 23.31], [0.06, 5.03, 0.49], [-0.24, 0.86, 22.92], [4.58, 5.03, 0.49], [4.29, 0.86, 22.92], [9.11, 5.03, 0.49], [8.82, 0.86, 22.92], [0.17, 3.34, 2.55], [0.22, 5.92, 3.0], [2.47, 5.07, 4.04], [0.2, 1.64, 4.47], [2.47, 0.78, 5.49], [2.47, 3.34, 5.96], [0.2, 2.5, 6.99], [0.21, 5.06, 7.46], [2.46, 4.2, 8.45], [0.2, 0.75, 8.88], [0.21, 5.86, 10.03], [2.5, 2.52, 10.34], [0.21, 1.44, 11.25], [1.45, 3.34, 12.31], [-0.12, 4.87, 13.16], [0.09, 1.53, 13.73], [2.16, 2.65, 14.58], [2.11, 0.07, 15.08], [-0.22, 0.9, 16.1], [2.06, 4.35, 16.53], [-0.19, 5.19, 17.55], [-0.2, 2.63, 17.99], [2.06, 3.47, 19.03], [2.06, 0.91, 19.5], [-0.2, 1.75, 20.5], [2.05, 5.2, 20.94], [4.7, 3.34, 2.55], [4.74, 5.92, 2.99], [7.0, 5.07, 4.04], [4.73, 1.64, 4.47], [7.0, 0.77, 5.49], [7.0, 3.34, 5.95], [4.73, 2.5, 6.97], [4.73, 5.07, 7.45], [6.98, 4.21, 8.42], [4.74, 0.79, 8.89], [4.77, 5.8, 10.07], [6.96, 2.54, 10.32], [4.57, 1.59, 11.26], [6.05, 3.44, 12.31], [4.11, 4.41, 13.02], [4.39, 1.75, 13.68], [6.62, 2.65, 14.61], [6.6, 0.12, 15.14], [4.34, 0.92, 16.08], [6.58, 4.34, 16.55], [4.32, 5.21, 17.54], [4.32, 2.63, 18.01], [6.58, 3.48, 19.04], [6.59, 0.91, 19.51], [4.32, 1.75, 20.5], [6.58, 5.2, 20.94], [9.23, 3.34, 2.55], [9.27, 5.92, 3.0], [11.53, 5.07, 4.04], [9.26, 1.64, 4.47], [11.53, 0.76, 5.47], [11.52, 3.34, 5.95], [9.26, 2.48, 6.96], [9.25, 5.07, 7.44], [11.51, 4.23, 8.44], [9.27, 0.74, 8.89], [9.27, 5.88, 9.97], [11.5, 2.43, 10.21], [8.91, 1.42, 11.26], [10.04, 3.4, 11.83], [8.68, 4.51, 13.18], [8.87, 1.76, 13.67], [11.07, 2.63, 14.57], [11.11, 0.07, 15.04], [8.86, 0.93, 16.09], [11.13, 4.34, 16.52], [8.86, 5.21, 17.55], [8.86, 2.63, 18.02], [11.12, 3.47, 19.03], [11.11, 0.91, 19.5], [8.85, 1.75, 20.5], [11.11, 5.2, 20.94], [0.25, 0.78, 2.06], [2.47, 2.5, 3.5], [0.21, 4.2, 4.99], [-2.06, 5.91, 6.46], [2.45, 1.63, 7.94], [-1.17, 3.05, 12.42], [2.54, 5.04, 10.89], [2.34, 0.93, 12.49], [2.06, 5.23, 14.14], [-0.18, 3.46, 15.48], [2.06, 1.78, 17.03], [4.33, 0.06, 18.5], [-0.2, 4.34, 19.98], [2.07, 2.64, 21.43], [4.77, 0.77, 2.06], [6.99, 2.5, 3.5], [4.74, 4.2, 4.97], [2.47, 5.91, 6.45], [7.0, 1.63, 7.94], [4.72, 3.35, 9.35], [7.07, 5.06, 10.82], [6.71, 1.11, 12.54], [6.51, 5.16, 14.13], [4.33, 3.49, 15.56], [6.6, 1.79, 17.04], [8.85, 0.07, 18.5], [4.32, 4.35, 19.99], [6.6, 2.63, 21.44], [9.3, 0.77, 2.06], [11.52, 2.5, 3.5], [9.27, 4.2, 4.98], [7.0, 5.91, 6.44], [11.52, 1.62, 7.93], [9.25, 3.31, 9.4], [11.51, 5.15, 10.82], [11.05, 0.87, 12.57], [11.15, 5.24, 14.12], [8.86, 3.51, 15.56], [11.11, 1.79, 17.02], [13.38, 0.07, 18.51], [8.86, 4.35, 19.99], [11.12, 2.64, 21.43], [0.18, 3.34, 9.46]], "top_of_the_easiest_route_A": [[0.8, 2.63, 0.24], [2.66, 1.52, 0.98], [2.45, 4.25, 1.65], [2.05, 0.12, 22.04], [-0.24, 3.44, 22.35], [2.27, 4.42, 23.31], [5.33, 2.63, 0.24], [7.18, 1.52, 0.98], [6.98, 4.25, 1.65], [6.58, 0.12, 22.04], [4.29, 3.44, 22.35], [6.79, 4.42, 23.31], [9.86, 2.63, 0.24], [11.71, 1.52, 0.98], [11.51, 4.25, 1.65], [11.11, 0.12, 22.04], [8.82, 3.44, 22.35], [11.32, 4.42, 23.31], [0.06, 5.03, 0.49], [-0.24, 0.86, 22.92], [4.58, 5.03, 0.49], [4.29, 0.86, 22.92], [9.11, 5.03, 0.49], [8.82, 0.86, 22.92], [0.15, 3.34, 2.53], [0.19, 5.92, 2.98], [2.44, 5.07, 4.02], [0.16, 1.63, 4.43], [2.43, 0.77, 5.45], [2.43, 3.35, 5.91], [0.14, 2.46, 6.85], [0.16, 5.04, 7.39], [2.44, 4.22, 8.39], [0.07, 0.79, 8.82], [0.2, 5.9, 9.95], [2.45, 2.55, 10.31], [0.14, 1.6, 11.22], [1.68, 3.43, 12.4], [-0.12, 4.5, 13.53], [-0.12, 1.72, 13.7], [2.16, 2.63, 14.65], [2.11, 0.06, 15.07], [-0.14, 0.9, 16.11], [2.13, 4.34, 16.59], [-0.16, 5.2, 17.6], [-0.16, 2.61, 18.08], [2.09, 3.48, 19.06], [2.08, 0.9, 19.52], [-0.19, 1.74, 20.52], [2.07, 5.2, 20.95], [4.68, 3.34, 2.54], [4.72, 5.92, 2.98], [6.96, 5.07, 4.01], [4.7, 1.64, 4.46], [6.95, 0.76, 5.47], [6.94, 3.33, 5.93], [4.68, 2.5, 6.97], [4.68, 5.07, 7.42], [6.91, 4.2, 8.41], [4.58, 0.76, 8.92], [4.7, 5.83, 10.01], [6.96, 2.52, 10.34], [4.51, 1.58, 11.29], [6.07, 3.36, 12.35], [4.19, 4.48, 13.02], [4.39, 1.71, 13.7], [6.67, 2.66, 14.61], [6.64, 0.15, 15.17], [4.36, 0.92, 16.12], [6.65, 4.34, 16.54], [4.37, 5.2, 17.56], [4.36, 2.63, 18.03], [6.61, 3.48, 19.05], [6.61, 0.91, 19.52], [4.34, 1.75, 20.51], [6.6, 5.2, 20.95], [9.21, 3.34, 2.53], [9.25, 5.92, 2.98], [11.49, 5.07, 4.03], [9.22, 1.64, 4.45], [11.48, 0.77, 5.45], [11.47, 3.35, 5.94], [9.2, 2.48, 6.94], [9.2, 5.03, 7.35], [11.47, 4.24, 8.55], [9.2, 0.75, 8.86], [8.98, 5.89, 9.63], [11.3, 2.44, 10.28], [9.06, 1.55, 11.27], [10.63, 3.25, 12.56], [8.76, 4.54, 12.94], [8.87, 1.72, 13.68], [11.26, 2.61, 14.71], [11.2, 0.05, 15.07], [8.93, 0.93, 16.12], [11.16, 4.34, 16.58], [8.89, 5.2, 17.56], [8.89, 2.64, 18.02], [11.14, 3.47, 19.06], [11.14, 0.9, 19.53], [8.87, 1.75, 20.51], [11.12, 5.2, 20.95], [0.23, 0.77, 2.04], [2.44, 2.49, 3.48], [0.17, 4.2, 4.93], [-2.11, 5.91, 6.45], [2.4, 1.63, 7.86], [-0.72, 4.05, 11.37], [2.41, 5.09, 10.83], [2.2, 1.03, 12.59], [2.12, 5.23, 14.2], [-0.14, 3.47, 15.68], [2.1, 1.78, 17.07], [4.35, 0.06, 18.52], [-0.18, 4.34, 20.02], [2.08, 2.63, 21.44], [4.76, 0.77, 2.05], [6.97, 2.49, 3.49], [4.7, 4.2, 4.96], [2.43, 5.92, 6.42], [6.9, 1.59, 7.95], [4.67, 3.34, 9.36], [7.0, 5.13, 10.86], [6.75, 0.93, 12.53], [6.64, 5.2, 14.1], [4.38, 3.49, 15.57], [6.63, 1.79, 17.06], [8.89, 0.07, 18.53], [4.35, 4.35, 20.0], [6.61, 2.64, 21.44], [9.28, 0.77, 2.04], [11.49, 2.5, 3.49], [9.22, 4.19, 4.95], [6.94, 5.9, 6.4], [11.46, 1.63, 7.91], [9.15, 3.31, 9.31], [10.68, 5.18, 11.06], [11.38, 0.93, 12.49], [11.19, 5.2, 14.17], [8.91, 3.5, 15.53], [11.16, 1.78, 17.06], [13.41, 0.06, 18.52], [8.87, 4.35, 20.0], [11.13, 2.63, 21.44], [0.24, 3.28, 9.19]]}, "notes_on_the_results": {"doubts": ["For the Mo interstitial, at the boundary: its route along [1-10] passes a form with an atom on another element's site, and such routes weren't sought systematically.", "For the Mo interstitial, at the boundary: its route along [22-1] passes a form with an atom on another element's site, and such routes weren't sought systematically.", "For the Mo interstitial, at the boundary: its highest hop along [22-1] moves 5 atoms at once, by 9.7 Å in all, in a cell only 9.1 Å wide, so its barrier may depend on that width."]}, "run_times": ["search for forms and paths on the learned potential PET-MAD (145 atoms): 6,184 s on 16 vCPUs (Intel Xeon).", "r²SCAN relaxations of forms, paths and saddles in the DFT code, 76 runs (82 to 145 atoms): 63 to 5,878 s each on 8 vCPUs (AMD EPYC, Intel Xeon).", "search for forms and paths on the learned potential PET-MAD, 17 runs (82 to 145 atoms): 3 to 2,711 s each on 8 vCPUs (AMD EPYC, Intel Xeon).", "r²SCAN single point, with a search for lower electronic states, in the DFT code, 18 runs (145 atoms): 395 to 1,192 s each on 16 vCPUs (AMD EPYC, Intel Xeon).", "PBEsol stresses of the perfect crystal, for its lattice, in the DFT code (3 atoms): 20 s on 16 vCPUs (AMD EPYC).", "PBEsol single point, with a search for lower electronic states, in the DFT code, 5 runs (145 atoms): 139 to 505 s each on 16 vCPUs (AMD EPYC, Intel Xeon).", "RPBE stresses of the perfect crystal, for its lattice, in the DFT code (3 atoms): 19 s on 16 vCPUs (AMD EPYC).", "RPBE single point, with a search for lower electronic states, in the DFT code, 5 runs (145 atoms): 126 to 383 s each on 16 vCPUs (AMD EPYC, Intel Xeon).", "r²SCAN single point, with a search for lower electronic states, in the DFT code (144 atoms): 28 s on one H200.", "PBEsol single point, with a search for lower electronic states, in the DFT code (144 atoms): 20 s on one H200.", "RPBE single point, with a search for lower electronic states, in the DFT code (144 atoms): 15 s on one H200.", "r²SCAN single point, with a search for lower electronic states, in the DFT code, 8 runs (81 to 82 atoms): 231 to 1,290 s each on 8 vCPUs (AMD EPYC, Intel Xeon).", "PBEsol single point, with a search for lower electronic states, in the DFT code, 4 runs (81 to 82 atoms): 78 to 129 s each on 8 vCPUs (AMD EPYC, Intel Xeon).", "RPBE single point, with a search for lower electronic states, in the DFT code, 4 runs (81 to 82 atoms): 89 to 140 s each on 8 vCPUs (AMD EPYC, Intel Xeon).", "r²SCAN relaxation (82 atoms): 52 s on 8 vCPUs (AMD EPYC).", "rev-vdW-DF2 stresses of the perfect crystal, for its lattice, in the DFT code (3 atoms): 36 s on 16 vCPUs (Intel Xeon).", "rev-vdW-DF2 single point, with a search for lower electronic states, in the DFT code, 2 runs (81 to 82 atoms): 104 to 112 s each on 8 vCPUs (AMD EPYC).", "r²SCAN relaxation (433 atoms): 21 s on one H100.", "r²SCAN single point, with a search for lower electronic states, in the DFT code, 2 runs (432 to 433 atoms): 69 to 97 s each on one H100.", "PBEsol single point, with a search for lower electronic states, in the DFT code, 2 runs (432 to 433 atoms): 19 to 35 s each on one H100.", "RPBE single point, with a search for lower electronic states, in the DFT code, 2 runs (432 to 433 atoms): 30 to 32 s each on one H100.", "rev-vdW-DF2 single point, with a search for lower electronic states, in the DFT code, 2 runs (432 to 433 atoms): 34 to 39 s each on one H100."]}